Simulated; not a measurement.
{"formula": "FrK2Ga9", "space_group": "I-4m2", "property": "band gap", "method": {"name": "HSE06, without phonons or spin–orbit coupling, but for the values that name the coupling", "program": "dft", "known_error": "In our tests on 27 semiconductors to which it gave under 1 eV, HSE06 missed the measured gap by 0.2 eV on average."}, "notes": ["HSE06's band edges were sought on its k-mesh, at points where the ground state's bands lie at or near their edges, and where its own levels pointed to a narrower gap. So a place that symmetry doesn't fix is usually taken from those bands, and is only rough.", "The change that spin–orbit coupling makes to the gap is from HSE06 made self-consistent with it.", "Coordinates of k are in the reciprocal axes of the conventional cell.", "The remaining notes are on the crystal's structure and ground state.", "Nearly all the compounds of Fr from which the hull is built are copies of like elements' compounds, so a missing competing phase is likelier than usual."], "values": {"band_gap_eV": 0.37, "gap_type": "indirect", "valence_top_at": "near k = (0.39, 0.11, 1)", "conduction_bottom_at": "zone-boundary point k = (0.5, 0.5, 0)", "least_direct_gap_eV": 0.59, "least_direct_gap_at": "near k = (0.42, 0.42, 0)", "band_gap_with_spin_orbit_eV": 0.36, "least_direct_gap_with_spin_orbit_eV": 0.58}, "structure": {"cell": {"a": 6.253, "c": 15.25}, "sites": [["Fr", "2a", 0, 0, 0], ["K", "4f", 0, 0.5, 0.1284], ["Ga", "2b", 0, 0, 0.5], ["Ga", "8i", 0.2064, 0, 0.2248], ["Ga", "8i", 0.3046, 0, 0.3897]], "relaxed_in": "r²SCAN", "starting_structure": "a guess, made by putting other elements into another crystal's structure, with its cell estimated from like compounds, by learned potentials and a fit to DFT's volumes"}, "ground_state": {"method": "r²SCAN", "program": "dft", "energy_above_hull_meV_per_atom": 13, "band_gap_eV": 0.26, "band_gap_with_spin_orbit_eV": 0.25, "magnetic_order": "none"}, "run_times": {"this_property": ["HSE06 single point with band energies, 3 runs (12 atoms, 75 k-points): from 21 s (bands at 9 k-points) to 59 s (bands at 10 k-points) on 32 vCPUs (AMD EPYC), summing to 1.7 min.", "HSE06 single point with band energies (12 atoms, 16 k-points, bands at 2 k-points): 41 s on 16 vCPUs (Intel Xeon).", "HSE06+SOC single point with band energies (12 atoms, 16 k-points, bands at 2 k-points): 4.1 min on 32 vCPUs (Intel Xeon).", "Together these used 3.3 vCPU-hours."]}}